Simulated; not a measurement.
{"material": "Pm-3n Mo₃Ga(100) on P-1 CaGe₂O₅(100)", "family": "metals on semiconductors and insulators", "design": {"substrate": "CaGe2O5", "film": "Mo3Ga", "fit": 1}, "method": "One abrupt interface between two stoichiometric slabs in vacuum, at 0 K, with the film strained to the substrate. Indices are on the axes of each space group's standard setting. Each crystal was relaxed beforehand in r²SCAN+rVV10 in VASP. The learned potential PET-MAD ranked its faces and endings, and with D3 chose the arrangement, and but for magnetic metals and some other magnets set the film's thinning and inner displacements and each slab's far face, which DFT holds as they are. r²SCAN+rVV10 in our DFT code (PAW, 480 eV, dipole correction) relaxed up to 6 Å on each side of the interface, and the same atoms of each slab alone, for up to three pairs of endings. The values are those of the pair with the highest work of separation less the cost of its two cuts, which is the potential's less what the bare slabs gain in DFT. Band edges are those of the unstrained bulk crystals in HSE06, plus any spin–orbit shift from r²SCAN in VASP, lined up by the atoms' potentials in each slab's middle, and followed to the interface along any field there.", "check_against_measurements": {"summary": "The barriers were compared with published measurements on 249 pairs, whatever face was measured and with a pair's two barriers related by its measured gap, and were 0.45 eV off for electrons and 0.53 for holes (root mean square), with the largest misses on wide gaps. Their differences between two substrates under one metal beat predicting none, though for electrons only narrowly without the gaps of over 5 eV, but those between two metals on one substrate didn't: they were 0.44 eV off against 0.38, though 70% of those measured at 0.2 eV or more had the right sign. The works were compared with those of 62 pairs, mostly from liquid drops on ceramics or glass and then raised by 28% (the median by which the solid metals' calculated surface energies exceed their liquids' measured surface tensions), and were 0.76 J/m² too high on average, most of all on nitrides, SiC and diamond, and their differences were worse than predicting none (1.04 against 0.54 J/m²). The dipole is unchecked. Where two metals' barriers were calculated to differ by 0.65 eV or more, the measured difference was typically a third of that, so a ranking of metals is the calculation's, and may not hold in real contacts. The 25 electron barriers that were calculated at 0.6 eV or less, with 1.5 eV or more for holes, were 0.5 eV too low on average. About a fifth of the library was added after this comparison: most of its magnets, ordered alloys and semimetals, every crystal of over 24 atoms, and those with Pr, Nd or a noble gas. Eleven electron barriers with those metals, seven of them Cr's, were then 0.77 eV off, or 0.43 without Cr on BN, which was 2.2 eV too low. Three more were stopped unfinished.", "properties": {"electron barrier": {"bar": "missed, with an error in a change of substrate of 0.63 eV, against a bar of 0.40 and 1.31 for predicting no change", "least_change_taken_as_resolved": "0.65 eV"}, "hole barrier": {"bar": "missed, with an error in a change of substrate of 0.80 eV, against a bar of 0.40 and 1.71 for predicting no change", "least_change_taken_as_resolved": "0.8 eV"}}, "failed": {"a barrier's change between two metals on one substrate": "an error of 0.44 eV, against a bar of 0.40 and 0.38 for predicting no change", "work of separation": "an error in a change of 1.04 J/m², against a bar of 0.45 and 0.54 for predicting no change"}}, "known_limit": "Against measurements of liquid metals on crystals with a gap, this method's works of separation did worse than predicting no change. They are those of ideal, clean faces, and can be many times the measured ones, above all on diamond, SiC and nitrides.", "warnings": ["Nothing tests how far the two crystals would react in time, or whether this interface could be grown. Other faces, endings or oxygen contents can give very different values."], "substrate": {"formula": "CaGe2O5", "space_group": "P-1", "lattice_lengths_A": [5.413, 5.526, 6.858], "face": "(100)", "cells_in_the_ending": 1, "outer_planes_before_relaxing": "GeO₂, O₂ at 1.2 Å, Ge₂ at 1.5 Å, O₂ at 1.9 Å", "on_the_relaxed_bare_face": "each element's outermost atom lies at a depth of 0.0 Å for O, 0.9 Å for Ge and 3.3 Å for Ca", "hse06_gap_eV": 4.67, "r2scan_rvv10_gap_without_spin_orbit_coupling_eV": 3.48, "spin_orbit_coupling_included": true, "bare_ionisation_energy_eV": 9.84, "bare_electron_affinity_eV": 5.17}, "film": {"formula": "Mo3Ga", "space_group": "Pm-3n", "lattice_lengths_A": [4.935, 4.935, 4.935], "face": "(100)", "cells_in_the_ending": 1, "outer_planes_before_relaxing": "Mo, Mo₂Ga at 1.2 Å, Mo at 2.5 Å", "on_the_relaxed_bare_face": "each element's outermost atom lies at a depth of 0.0 Å for Mo and 1.0 Å for Ga", "note": "The lattice lengths are the unstrained crystal's, and the bare levels the strained film's.", "bare_work_function_eV": 4.02}, "fit": "3 cells of Mo₃Ga(100) on 2 of CaGe₂O₅(100), with [011] along [001], in 73.2 Å² and 188 atoms; the film is strained by +3.5% and −3.2% in the plane and +0.1% along its normal", "values": {"electron_barrier_eV": 1.2, "hole_barrier_eV": 3.47, "work_of_separation_J_per_m2": 2.32, "shortest_distance_across_A": 2.04, "interface_dipole_eV": -2.35}, "standard_errors": {}, "definitions": {"electron_barrier_eV": "The substrate's conduction edge less the Fermi level.", "hole_barrier_eV": "The Fermi level less the substrate's valence edge.", "work_of_separation_J_per_m2": "The energy to part the interface into two relaxed slabs, with the film still strained.", "shortest_distance_across_A": "The shortest distance between an atom of the substrate and one of the film.", "interface_dipole_eV": "How far joining raises the film's levels against the substrate's, from where a common vacuum level puts them."}, "search": ["the learned potential PET-MAD, with D3's dispersion, relaxed 48 placings of 6 pairs of endings, and has a work of separation of 2.12 J/m² for this one", "CaGe₂O₅ ends, before relaxing and in one cell of its face, in GeO₂, O₂ at 1.2 Å, Ge₂ at 1.5 Å, O₂ at 1.9 Å", "Mo₃Ga ends, before relaxing and in one cell of its face, in Mo, Mo₂Ga at 1.2 Å, Mo at 2.5 Å"], "other_endings": ["in the same DFT with Mo₃Ga ending in Mo₂Ga, Mo at 1.2 Å, Mo₂Ga at 2.5 Å, which ranks 0.29 J/m² behind: electron barrier 0.64 eV, hole barrier 4.03 eV, dipole −1.10 eV and work of separation 1.89 J/m², with a bare work function of 4.71 eV for Mo₃Ga and Mo–O nearest across (its joined cell's furthest atom, of O, moved 1.18 Å; less sure, for the start of a reaction or of mixing)", "in the same DFT with CaGe₂O₅ ending in O, CaGeO at 1.5 Å, O at 1.8 Å, O₂ at 2.7 Å and Mo₃Ga ending in Mo₂Ga, Mo at 1.2 Å, Mo₂Ga at 2.5 Å, which ranks 0.74 J/m² behind: electron barrier 0.16 eV, hole barrier 4.51 eV, dipole +0.51 eV and work of separation 1.27 J/m², with a bare ionisation energy of 8.71 eV for CaGe₂O₅, a bare work function of 4.71 eV for Mo₃Ga and Mo–O nearest across (its joined cell's furthest atom, of O, moved 0.31 Å; less sure, for charge in r²SCAN's own bands)"], "bonding": "shortest distance across 2.04 Å (Mo–O, the film's atom first); contacts within 1.17 times their covalent radii and 0.7 Å of both atoms' shortest: Mo–O 8.2 per nm² at 2.04–2.41 Å, Mo–Ge 6.8 per nm² at 2.51–3.11 Å", "structure": {"cell_A": [[-1.765, 6.627, 0.0], [-11.051, 0.0, 0.0], [0.0, 0.0, 44.8]], "symbols": "Ca O O Ca Ge O O O O Ge Ge O O O O Ge Ca O O Ca Ge O O O O Ge Ge O O O O Ge Ca O O Ca Ge O O O O Ge Ge O O O O Ge Ca O O Ca Ge O O O O Ge Ge O O O O Ge Ca O O Ca Ge O O O O Ge Ge O O O O Ge Ca O O Ca Ge O O O O Ge Ge O O O O Ge Ca O O Ca Ge O O O O Ge Ge O O O O Ge Ca O O Ca Ge O O O O Ge Ge O O O O Ge Mo Mo Ga Mo Mo Mo Ga Mo Mo Mo Ga Mo Mo Mo Ga Mo Mo Mo Ga Mo Mo Mo Ga Mo Mo Mo Ga Mo Mo Mo Ga Mo Mo Mo Ga Mo Mo Mo Ga Mo Mo Mo Ga Mo Mo Mo Ga Mo Mo Mo Ga Mo Mo Mo Ga Mo Mo Mo Ga Mo", "substrate_atoms": 128, "positions_from_the_learned_potential_A": [[-11.07, 0.13, 6.72], [-3.31, 0.67, 6.56], [-5.93, 1.97, 7.7], [-3.75, 2.8, 7.9], [-4.66, 6.37, 7.99], [-3.23, 5.34, 7.89], [-6.07, 5.34, 8.18], [-2.65, 1.0, 9.19], [-2.04, 3.45, 9.25], [-0.98, 1.95, 9.44], [-1.9, 5.21, 9.55], [-5.57, 0.38, 9.79], [-4.85, 2.81, 9.94], [-3.34, 5.18, 10.81], [-6.17, 5.11, 11.01], [-4.72, 4.13, 11.08], [-3.81, 0.93, 11.21], [-1.56, 2.08, 11.39], [-4.35, 3.32, 12.59], [-2.13, 4.5, 12.78], [-1.21, 1.3, 12.92], [-5.3, 0.31, 12.97], [-2.62, 0.29, 13.18], [-1.07, 2.62, 14.08], [-5.87, 5.02, 14.12], [-4.94, 3.5, 14.46], [-4.05, 0.18, 14.46], [-4.0, 1.97, 14.8], [-3.27, 4.38, 14.84], [-5.49, 0.08, 15.74], [-2.81, 0.06, 15.95], [-3.14, 5.69, 16.0], [-2.22, 2.5, 16.14], [-5.52, 3.67, 16.33], [-2.76, 4.89, 17.53], [-6.07, 6.06, 17.72], [-5.15, 2.87, 17.86], [-3.71, 1.87, 17.91], [-1.03, 1.86, 18.12], [-5.01, 4.18, 19.01], [-4.28, 6.58, 19.05], [-3.35, 5.06, 19.39], [-2.47, 1.75, 19.39], [-2.42, 3.54, 19.73], [-1.69, 5.94, 19.78], [-3.9, 1.64, 20.7], [-1.2, 1.63, 20.89], [-5.3, 0.64, 20.89], [-6.18, 4.05, 21.09], [-3.99, 5.18, 21.28], [-6.71, 6.43, 22.43], [-2.69, 1.01, 22.66], [-3.64, 4.46, 22.86], [-2.2, 3.46, 22.81], [-5.12, 3.58, 23.2], [-3.43, 5.84, 23.9], [-0.93, 1.52, 24.0], [-5.5, 0.07, 24.16], [-6.48, 3.38, 24.52], [-6.49, 5.27, 25.03], [-4.02, 1.12, 24.52], [-2.38, 3.16, 25.49], [-5.27, 3.24, 25.99], [-3.71, 2.01, 26.02], [-5.54, 0.13, 6.72], [-8.84, 0.67, 6.56], [-11.46, 1.97, 7.7], [-9.28, 2.8, 7.9], [-10.19, 6.37, 7.99], [-8.76, 5.34, 7.89], [-11.6, 5.34, 8.18], [-8.18, 1.0, 9.19], [-7.56, 3.45, 9.25], [-6.5, 1.95, 9.44], [-7.43, 5.21, 9.55], [-11.1, 0.38, 9.79], [-10.38, 2.81, 9.94], [-8.87, 5.18, 10.81], [-11.69, 5.11, 11.01], [-10.25, 4.13, 11.08], [-9.33, 0.93, 11.21], [-7.08, 2.08, 11.39], [-9.87, 3.32, 12.59], [-7.66, 4.5, 12.78], [-6.74, 1.3, 12.92], [-10.82, 0.31, 12.97], [-8.14, 0.29, 13.18], [-6.6, 2.62, 14.08], [-11.39, 5.02, 14.12], [-10.46, 3.5, 14.46], [-9.58, 0.18, 14.46], [-9.53, 1.97, 14.8], [-8.8, 4.38, 14.84], [-11.02, 0.08, 15.74], [-8.33, 0.06, 15.95], [-8.66, 5.69, 16.0], [-7.74, 2.5, 16.14], [-11.05, 3.67, 16.33], [-8.29, 4.89, 17.53], [-11.6, 6.06, 17.72], [-10.68, 2.87, 17.86], [-9.24, 1.87, 17.91], [-6.56, 1.86, 18.12], [-10.54, 4.18, 19.01], [-9.81, 6.58, 19.05], [-8.88, 5.06, 19.39], [-7.99, 1.75, 19.39], [-7.94, 3.54, 19.73], [-7.21, 5.94, 19.78], [-9.4, 1.66, 20.68], [-6.73, 1.64, 20.92], [-10.81, 0.66, 20.86], [-11.7, 4.1, 21.03], [-9.42, 5.24, 21.28], [-12.15, 6.43, 22.36], [-8.22, 1.06, 22.7], [-9.12, 4.5, 22.86], [-7.7, 3.48, 23.02], [-10.57, 3.52, 23.01], [-8.93, 5.85, 23.95], [-6.57, 1.54, 24.29], [-11.01, 0.0, 24.07], [-0.93, 3.39, 24.22], [-12.0, 5.18, 24.73], [-9.48, 1.0, 24.62], [-7.96, 3.32, 25.81], [-10.82, 3.22, 25.7], [-9.37, 2.2, 25.94], [-3.66, 1.33, 37.9], [-5.79, 2.44, 37.9], [-3.47, 4.09, 38.24], [-1.34, 2.98, 37.02], [-4.09, 3.0, 35.69], [-2.85, 5.18, 35.69], [-2.59, 0.77, 35.6], [-1.33, 2.98, 34.5], [-3.66, 1.33, 33.23], [-5.79, 2.43, 33.23], [-3.47, 4.09, 33.23], [-1.33, 2.97, 32.05], [-4.14, 3.01, 30.8], [-2.86, 5.18, 30.83], [-2.61, 0.77, 30.84], [-1.35, 2.94, 29.6], [-3.6, 1.36, 28.4], [-5.71, 2.63, 28.27], [-3.44, 4.13, 28.38], [-1.19, 3.34, 27.21], [-7.93, 3.54, 37.9], [-10.06, 4.64, 37.9], [-7.74, 6.3, 38.24], [-5.61, 5.19, 37.02], [-8.36, 5.21, 35.69], [-5.36, 0.76, 35.69], [-6.86, 2.98, 35.6], [-5.61, 5.19, 34.5], [-7.93, 3.53, 33.23], [-10.06, 4.64, 33.23], [-7.74, 6.3, 33.23], [-5.62, 5.19, 32.01], [-8.36, 5.23, 30.76], [-5.37, 0.78, 30.75], [-6.88, 2.99, 30.7], [-5.62, 5.23, 29.51], [-7.83, 3.57, 28.01], [-9.98, 4.55, 28.54], [-7.68, 6.37, 28.15], [-5.54, 5.11, 27.02], [-12.2, 5.75, 37.9], [-1.52, 0.23, 37.9], [-10.25, 1.88, 38.24], [-8.12, 0.77, 37.02], [-10.87, 0.79, 35.69], [-9.63, 2.97, 35.69], [-11.13, 5.19, 35.6], [-8.11, 0.78, 34.5], [-12.2, 5.74, 33.23], [-1.52, 0.23, 33.23], [-10.25, 1.88, 33.23], [-8.09, 0.79, 31.97], [-10.88, 0.78, 30.81], [-9.6, 2.96, 30.77], [-11.13, 5.2, 30.85], [-8.07, 0.76, 29.39], [-12.22, 5.65, 28.46], [-1.58, 0.18, 28.46], [-10.31, 1.78, 28.29], [-10.32, 6.6, 27.07]], "relaxed_positions_A": [[-11.07, 0.13, 6.72], [-3.31, 0.67, 6.56], [-5.93, 1.97, 7.7], [-3.75, 2.8, 7.9], [-4.66, 6.37, 7.99], [-3.23, 5.34, 7.89], [-6.07, 5.34, 8.18], [-2.65, 1.0, 9.19], [-2.04, 3.45, 9.25], [-0.98, 1.95, 9.44], [-1.9, 5.21, 9.55], [-5.57, 0.38, 9.79], [-4.85, 2.81, 9.94], [-3.34, 5.18, 10.81], [-6.17, 5.11, 11.01], [-4.72, 4.13, 11.08], [-3.81, 0.93, 11.21], [-1.56, 2.08, 11.39], [-4.35, 3.32, 12.59], [-2.13, 4.5, 12.78], [-1.21, 1.3, 12.92], [-5.3, 0.31, 12.97], [-2.62, 0.29, 13.18], [-1.07, 2.62, 14.08], [-5.87, 5.02, 14.12], [-4.94, 3.5, 14.46], [-4.05, 0.18, 14.46], [-4.0, 1.97, 14.8], [-3.27, 4.38, 14.84], [-5.49, 0.08, 15.74], [-2.81, 0.06, 15.95], [-3.14, 5.69, 16.0], [-2.22, 2.5, 16.14], [-5.52, 3.67, 16.33], [-2.76, 4.89, 17.53], [-6.07, 6.06, 17.72], [-5.15, 2.87, 17.86], [-3.71, 1.87, 17.91], [-1.03, 1.86, 18.12], [-5.01, 4.18, 19.01], [-4.28, 6.58, 19.05], [-3.35, 5.06, 19.39], [-2.47, 1.75, 19.39], [-2.42, 3.54, 19.73], [-1.69, 5.94, 19.78], [-3.93, 1.66, 20.66], [-1.23, 1.63, 20.89], [-5.33, 0.65, 20.89], [-6.12, 4.08, 21.02], [-3.95, 5.22, 21.26], [-6.66, 6.47, 22.41], [-2.73, 1.11, 22.69], [-3.64, 4.54, 22.87], [-2.19, 3.54, 22.83], [-5.1, 3.64, 23.18], [-3.46, 5.93, 23.9], [-0.96, 1.61, 24.04], [-5.58, 0.12, 24.08], [-6.61, 3.45, 24.31], [-6.64, 5.29, 24.99], [-4.12, 1.12, 24.51], [-2.62, 3.16, 25.45], [-5.61, 3.2, 25.94], [-4.0, 2.04, 26.0], [-5.54, 0.13, 6.72], [-8.84, 0.67, 6.56], [-11.46, 1.97, 7.7], [-9.28, 2.8, 7.9], [-10.19, 6.37, 7.99], [-8.76, 5.34, 7.89], [-11.6, 5.34, 8.18], [-8.18, 1.0, 9.19], [-7.56, 3.45, 9.25], [-6.5, 1.95, 9.44], [-7.43, 5.21, 9.55], [-11.1, 0.38, 9.79], [-10.38, 2.81, 9.94], [-8.87, 5.18, 10.81], [-11.69, 5.11, 11.01], [-10.25, 4.13, 11.08], [-9.33, 0.93, 11.21], [-7.08, 2.08, 11.39], [-9.87, 3.32, 12.59], [-7.66, 4.5, 12.78], [-6.74, 1.3, 12.92], [-10.82, 0.31, 12.97], [-8.14, 0.29, 13.18], [-6.6, 2.62, 14.08], [-11.39, 5.02, 14.12], [-10.46, 3.5, 14.46], [-9.58, 0.18, 14.46], [-9.53, 1.97, 14.8], [-8.8, 4.38, 14.84], [-11.02, 0.08, 15.74], [-8.33, 0.06, 15.95], [-8.66, 5.69, 16.0], [-7.74, 2.5, 16.14], [-11.05, 3.67, 16.33], [-8.29, 4.89, 17.53], [-11.6, 6.06, 17.72], [-10.68, 2.87, 17.86], [-9.24, 1.87, 17.91], [-6.56, 1.86, 18.12], [-10.54, 4.18, 19.01], [-9.81, 6.58, 19.05], [-8.88, 5.06, 19.39], [-7.99, 1.75, 19.39], [-7.94, 3.54, 19.73], [-7.21, 5.94, 19.78], [-9.44, 1.68, 20.66], [-6.78, 1.61, 20.92], [-10.83, 0.66, 20.89], [-11.67, 4.07, 21.04], [-9.51, 5.17, 21.22], [-12.16, 6.59, 22.48], [-8.38, 1.28, 22.82], [-9.13, 4.52, 22.84], [-7.59, 3.67, 22.65], [-10.59, 3.56, 23.07], [-9.01, 5.98, 23.8], [-6.6, 1.62, 24.11], [-11.08, 0.09, 24.2], [-0.98, 3.46, 24.29], [-12.05, 5.24, 24.8], [-9.66, 0.99, 25.18], [-8.44, 3.37, 24.78], [-11.1, 3.24, 25.9], [-9.36, 2.67, 26.08], [-4.15, 1.12, 37.93], [-6.28, 2.23, 37.93], [-3.96, 3.88, 38.27], [-1.83, 2.78, 37.05], [-4.58, 2.79, 35.73], [-3.34, 4.97, 35.73], [-3.08, 0.57, 35.63], [-1.83, 2.78, 34.53], [-4.15, 1.12, 33.26], [-6.28, 2.23, 33.26], [-3.96, 3.88, 33.27], [-1.83, 2.78, 32.07], [-4.61, 2.8, 30.79], [-3.34, 4.98, 30.83], [-3.1, 0.57, 30.83], [-1.8, 2.77, 29.67], [-4.11, 1.18, 28.36], [-6.17, 2.5, 28.18], [-3.88, 3.98, 28.36], [-1.65, 2.95, 27.24], [-8.42, 3.33, 37.93], [-10.56, 4.44, 37.93], [-8.23, 6.09, 38.27], [-6.1, 4.99, 37.05], [-8.86, 5.0, 35.73], [-5.85, 0.55, 35.73], [-7.35, 2.78, 35.63], [-6.1, 4.99, 34.53], [-8.42, 3.33, 33.26], [-10.55, 4.44, 33.26], [-8.23, 6.09, 33.27], [-6.11, 4.99, 32.02], [-8.84, 5.0, 30.75], [-5.85, 0.56, 30.74], [-7.32, 2.77, 30.79], [-6.11, 5.02, 29.54], [-8.45, 3.16, 28.39], [-10.51, 4.39, 28.4], [-8.21, 6.11, 28.12], [-5.99, 4.97, 27.05], [-12.69, 5.54, 37.93], [-2.01, 0.02, 37.93], [-10.74, 1.68, 38.27], [-8.61, 0.57, 37.05], [-11.36, 0.59, 35.73], [-10.12, 2.76, 35.73], [-11.62, 4.98, 35.63], [-8.6, 0.57, 34.53], [-12.69, 5.54, 33.26], [-2.01, 0.02, 33.26], [-10.74, 1.67, 33.27], [-8.59, 0.57, 32.01], [-11.37, 0.56, 30.84], [-10.08, 2.75, 30.82], [-11.6, 4.98, 30.83], [-8.59, 0.5, 29.51], [-12.68, 5.5, 28.45], [-2.02, 0.02, 28.44], [-10.79, 1.57, 28.41], [-10.8, 6.74, 27.03]], "largest_force_eV_per_A": 0.045}, "run_times": ["structure search with the learned potential PET-MAD and D3 (188 atoms): 553 s on 16 vCPUs (Intel Xeon).", "r²SCAN+rVV10 potentials and edges of a bulk crystal in our DFT code (16 atoms): 7 s on 16 vCPUs (AMD EPYC).", "HSE06 band edges of a bulk crystal in our DFT code (16 atoms): 16 s on 16 vCPUs (AMD EPYC).", "r²SCAN+rVV10 relaxation of a slab in our DFT code, 9 runs (60 to 188 atoms): 142 to 3,735 s each on 16 vCPUs (AMD EPYC, Intel Xeon).", "r²SCAN+rVV10 single point of a slab in our DFT code, 3 runs (188 atoms): 533 to 675 s each on 60 vCPUs (AMD EPYC, Intel Xeon).", "r²SCAN+rVV10 single point of a slab in our DFT code, 4 runs (60 to 128 atoms): 73 to 227 s each on 16 vCPUs (AMD EPYC)."]}